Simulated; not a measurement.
{"formula": "SrNi2B2", "space_group": "Cmcm", "property": "orbital make-up of the electronic states", "method": {"name": "r²SCAN, with Löwdin's projections of the states", "program": "our DFT code", "known_error": "In our tests on 61 crystals, our DFT code and VASP agreed within 0.05 eV on a centre and 1 point on a share nine times in ten, but another choice of orbitals often changes a share by 10 to 60% of itself, and typically moves a centre by 0.1 eV, or by 0.3 for an early metal's d and 0.7 for a metal's p."}, "notes": ["Our DFT code projects the states on free atoms' orbitals, made orthogonal by Löwdin's method, and our own script averages over energy, so counts and shares are approximate.", "A shell's centre is the mean energy of the middle 80% of its filled states, over all its element's atoms, and its marks are the means around their 10% and 90% points. Its count includes its share of the bonds, so a formally empty shell has one too.", "Energies are from the Fermi level, and states are counted down to −12 eV, or −17 for B 2p. A shell may have gaps between its marks, so its centre is a mean and needn't be a level. Weight in a distant band can pull a mark far out, and the centre too.", "Densities of states are of both spins, and are converged to about 5%, except beside narrow peaks and in dips. Those at the Fermi level are averaged over about 0.1 eV, so beside a steep edge they take in its tail.", "The rest of the states lies in shells that aren't named, such as most elements' outer s, or in no orbital, as between the atoms. Most metals' empty p shells aren't projected on, so their neighbours' counts and shares take in part of that weight.", "The empty d shell of Sr is projected on for the shares, and not for the counts.", "The d shell of Sr is wide enough to take in part of the neighbours' states, so its weight at the Fermi level can be too high."], "structure": {"cell": {"a": 6.135, "b": 4.742, "c": 10.313}, "sites": [["Sr", "4c", 0, 0.2082, 0.25], ["Ni", "8e", 0.204, 0, 0], ["B", "8f", 0, 0.3243, 0.5234]], "relaxed_in": "r²SCAN", "starting_structure": "a guess, made by putting other elements into another crystal's structure, and relaxing or resizing it with learned potentials"}, "values": {"filled_shells": {"Ni 3d": {"electrons_per_atom": 8.8, "centre_eV": -2.69, "lower_mark_eV": -4.7, "upper_mark_eV": -1.3}, "B 2p": {"electrons_per_atom": 2.9, "centre_eV": -4.02, "lower_mark_eV": -7.6, "upper_mark_eV": -1.2}}, "states_at_the_fermi_level_per_eV_per_atom": 0.34, "mean_states_per_eV_per_atom_in_ranges_from_the_fermi_level": {"−1.5 to 0 eV": 0.46, "−0.3 to 0 eV": 0.4, "0 to 0.3 eV": 0.28, "0 to 1.5 eV": 0.41}, "shares_at_the_fermi_level_percent": {"Ni 3d": 50, "B 2p": 26, "Sr 4d": 18, "the rest": 6}, "states_at_the_fermi_level_per_eV_per_atom_of_its_element": {"Sr 4d": 0.3, "Ni 3d": 0.42, "B 2p": 0.22}}, "ground_state": {"method": "r²SCAN", "program": "our DFT code", "energy_above_hull_meV_per_atom": 0, "magnetic_order": "none"}, "notes_on_the_results": {"notes": ["Within 1.5 eV of the Fermi level the density of states, per eV and atom and averaged over about 0.1 eV, is highest (1.20) at −1.45 eV. Within 1.5 eV of the Fermi level it is lowest (0.25) at −0.65 eV."]}, "run_times": {"this_property": ["Our DFT code, r²SCAN single point with density of states, 2 runs (10 atoms, 400 k-points, 2,268-point k-mesh for the density of states): 35 to 36 s each on 16 vCPUs (AMD EPYC).", "Of these, the runs added for the analysis of the shells used 9.6 vCPU-minutes.", "Of these, the runs added for the analysis of the Fermi level used 9.3 vCPU-minutes."]}}